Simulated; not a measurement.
{"material": "Cmc2₁ Bi₂GeO₅(100) on I-42m Cu₂HgGeS₄(001)", "family": "junctions of semiconductors and insulators", "design": {"substrate": "Cu2HgGeS4", "film": "Bi2GeO5", "fit": 1}, "method": "One abrupt interface between two stoichiometric slabs in vacuum, at 0 K, with the film strained to the substrate. Indices are on the axes of each space group's standard setting. Each crystal was relaxed beforehand in r²SCAN+rVV10 in VASP. The learned potential PET-MAD ranked its faces and endings, and with D3 chose the arrangement, and but for magnetic metals and some other magnets set the film's thinning and inner displacements and each slab's far face, which DFT holds as they are. r²SCAN+rVV10 in our DFT code (PAW, 480 eV, dipole correction) relaxed up to 6 Å on each side of the interface, and the same atoms of each slab alone, for up to three pairs of endings. The values are those of the pair with the highest work of separation less the cost of its two cuts, which is the potential's less what the bare slabs gain in DFT. Band edges are those of the unstrained bulk crystals in HSE06, plus any spin–orbit shift, lined up by the atoms' potentials in each slab's middle, and followed to the interface along any field there. The spin–orbit shifts of Cu₂HgGeS₄ and Bi₂GeO₅ are HSE06's own, on that build. They're how far the whole zone's edges move, against the mean potential, when the coupling is turned on.", "check_against_measurements": {"summary": "The valence offsets were compared with published measurements on 103 pairs, whatever face was measured, and the conduction offsets on 40, many of them derived from measured gaps. They were 0.91 and 0.93 eV off (root mean square). Half of the valence offsets were within 0.38 eV, but 19 missed by over 1 eV, and the worst by 3.9 eV. Sorted afterwards, those with a face that is said to be made neutral by a partly filled plane, or with a warning of a field, did no better than predicting no change, and those with a gap of over 6 eV were about 1.2 eV off. The work and the dipole are unchecked. About a fifth of the library was added after this comparison: most of its magnets, ordered alloys and semimetals, every crystal of over 24 atoms, and those with Pr, Nd or a noble gas.", "properties": {"valence offset": {"bar": "missed, with a mean error in a change of 0.92 eV, against a bar of 0.35 and 1.76 for predicting no change", "least_change_taken_as_resolved": "0.95 eV"}, "conduction offset": {"bar": "missed, with a mean error in a change of 0.70 eV, against a bar of 0.35 and 1.42 for predicting no change", "least_change_taken_as_resolved": "0.95 eV"}}}, "known_limit": "Our DFT code often warns that a k-mesh, which is shifted off Γ, lacks the crystal's symmetry. For 107 bulk crystals with that warning, the HSE06 gaps were within 0.1 eV of VASP's. Its effect on the slabs is untested.", "warnings": ["Nothing tests how far the two crystals would react in time, or whether this interface could be grown. Other faces, endings or oxygen contents can give very different values."], "caution": "Some of these results are doubtful; see the notes after them.", "substrate": {"formula": "Cu2HgGeS4", "space_group": "I-42m", "lattice_lengths_A": [5.491, 5.491, 10.44], "face": "(001)", "cells_in_the_ending": 1, "outer_planes_before_relaxing": "Cu, S₂ at 1.2 Å, HgGe at 2.6 Å (the cut goes through a plane of Cu₂, and leaves it partly filled, with Cu)", "on_the_relaxed_bare_face": "each element's outermost atom lies at a depth of 0.0 Å for Cu, 0.1 Å for S, 1.5 Å for Hg and 1.6 Å for Ge", "hse06_gap_eV": 1.1, "r2scan_rvv10_gap_without_spin_orbit_coupling_eV": 0.31, "spin_orbit_coupling_included": true, "bare_ionisation_energy_eV": 5.51, "bare_electron_affinity_eV": 4.41}, "film": {"formula": "Bi2GeO5", "space_group": "Cmc2_1", "lattice_lengths_A": [15.671, 5.484, 5.356], "face": "(100)", "cells_in_the_ending": 1, "outer_planes_before_relaxing": "O₂, Bi₂ at 1.3 Å, O₂ at 2.4 Å (the cut goes through a plane of O₄, and leaves it partly filled, with O₂)", "on_the_relaxed_bare_face": "each element's outermost atom lies at a depth of 0.0 Å for O, 0.9 Å for Bi and 3.5 Å for Ge", "note": "The lattice lengths are the unstrained crystal's, and the bare levels the strained film's.", "hse06_gap_eV": 3.43, "r2scan_rvv10_gap_without_spin_orbit_coupling_eV": 2.92, "spin_orbit_coupling_included": true, "bare_ionisation_energy_eV": 8.24, "bare_electron_affinity_eV": 4.8}, "fit": "1 cell of Bi₂GeO₅(100) on 1 of Cu₂HgGeS₄(001), with [010] along [100], in 30.2 Å² and 88 atoms; the film is strained by +2.5% and +0.1% in the plane and −0.7% along its normal", "values": {"valence_offset_eV": -2.96, "conduction_offset_eV": -0.63, "work_of_separation_J_per_m2": 0.59, "shortest_distance_across_A": 2.14, "interface_dipole_eV": -0.23, "alignment": "staggered (type II), with the lower conduction edge in Bi₂GeO₅ and the higher valence edge in Cu₂HgGeS₄"}, "standard_errors": {"valence_offset_eV": 0.2, "conduction_offset_eV": 0.2, "interface_dipole_eV": 0.2}, "definitions": {"valence_offset_eV": "The film's valence edge less the substrate's.", "conduction_offset_eV": "The film's conduction edge less the substrate's.", "work_of_separation_J_per_m2": "The energy to part the interface into two relaxed slabs, with the film still strained.", "shortest_distance_across_A": "The shortest distance between an atom of the substrate and one of the film.", "interface_dipole_eV": "How far joining raises the film's levels against the substrate's, from where a common vacuum level puts them.", "standard_errors": "Rough allowances for tied endings, a field in a slab, charge in r²SCAN's bands or a semimetal's gap on the k-mesh. They aren't statistical, and leave out the method's own error."}, "search": ["the learned potential PET-MAD, with D3's dispersion, relaxed 32 placings, and has a work of separation of 0.64 J/m² for this one", "Cu₂HgGeS₄ ends, before relaxing and in one cell of its face, in Cu, S₂ at 1.2 Å, HgGe at 2.6 Å (the cut goes through a plane of Cu₂, and leaves it partly filled, with Cu)", "Bi₂GeO₅ ends, before relaxing and in one cell of its face, in O₂, Bi₂ at 1.3 Å, O₂ at 2.4 Å (the cut goes through a plane of O₄, and leaves it partly filled, with O₂)"], "other_endings": [], "bonding": "shortest distance across 2.14 Å (O–Cu, the film's atom first); contacts within 1.17 times their covalent radii and 0.7 Å of both atoms' shortest: O–Cu 3.3 per nm² at 2.14 Å", "structure": {"cell_A": [[5.491, 0.0, 0.0], [0.0, 5.491, 0.0], [0.0, 0.0, 64.0]], "symbols": "Cu S S Hg Ge S S Cu Cu S S Hg Ge S S Cu Cu S S Hg Ge S S Cu Cu S S Hg Ge S S Cu Cu S S Hg Ge S S Cu O O Bi Bi O O Ge Ge O O O O Bi Bi O O O O Bi Bi O O Ge Ge O O O O Bi Bi O O O O Bi Bi O O Ge Ge O O O O Bi Bi O O", "substrate_atoms": 40, "positions_from_the_learned_potential_A": [[0.0, 2.76, 7.57], [3.84, 1.44, 7.7], [1.67, 4.07, 7.7], [5.49, 5.49, 9.04], [2.75, 2.75, 9.17], [1.49, 1.5, 10.56], [4.0, 3.99, 10.56], [2.75, 5.49, 11.73], [0.0, 2.74, 11.75], [1.24, 4.26, 12.94], [4.26, 1.24, 12.94], [2.75, 2.75, 14.35], [0.0, 0.0, 14.35], [4.26, 4.26, 15.77], [1.24, 1.24, 15.77], [0.0, 2.75, 16.96], [2.75, 0.0, 16.96], [3.98, 1.51, 18.16], [1.51, 3.98, 18.16], [0.0, 0.0, 19.57], [2.75, 2.75, 19.57], [1.51, 1.51, 20.99], [3.98, 3.98, 20.99], [2.75, 0.0, 22.18], [0.0, 2.75, 22.18], [1.24, 4.26, 23.38], [4.26, 1.24, 23.38], [2.75, 2.75, 24.79], [0.0, 0.0, 24.79], [4.26, 4.26, 26.21], [1.24, 1.24, 26.21], [5.49, 2.74, 27.39], [2.74, 5.48, 27.42], [4.01, 1.49, 28.57], [1.47, 4.0, 28.59], [0.01, 0.04, 30.17], [2.75, 2.75, 29.94], [1.71, 1.43, 31.42], [3.86, 4.05, 31.37], [5.44, 2.62, 31.85], [4.78, 1.76, 56.43], [0.42, 4.51, 56.43], [4.35, 3.57, 55.49], [0.85, 0.82, 55.49], [4.82, 0.09, 54.05], [0.37, 2.83, 54.04], [1.56, 3.28, 52.87], [3.63, 0.54, 52.87], [2.23, 4.92, 53.12], [2.97, 2.18, 53.12], [0.96, 3.13, 51.25], [4.24, 0.38, 51.25], [1.07, 0.85, 50.23], [4.15, 3.6, 50.24], [5.42, 4.82, 48.98], [5.28, 2.08, 48.98], [2.53, 2.08, 48.95], [2.68, 4.82, 48.95], [1.41, 3.59, 47.69], [3.81, 0.86, 47.69], [1.66, 0.35, 46.59], [3.54, 3.07, 46.58], [4.33, 3.37, 45.07], [0.87, 0.62, 45.08], [4.88, 5.08, 45.08], [0.31, 2.33, 45.08], [3.54, 3.07, 43.56], [1.65, 0.36, 43.55], [3.81, 0.85, 42.45], [1.4, 3.6, 42.46], [2.67, 4.82, 41.2], [2.53, 2.08, 41.2], [5.28, 2.08, 41.17], [5.42, 4.82, 41.16], [4.15, 3.59, 39.91], [1.07, 0.86, 39.91], [4.21, 0.39, 38.85], [0.99, 3.15, 38.88], [1.56, 3.28, 37.25], [3.62, 0.53, 37.24], [2.23, 4.9, 36.93], [2.94, 2.16, 36.94], [0.34, 2.82, 36.1], [4.8, 0.09, 36.04], [0.9, 0.82, 34.65], [4.32, 3.6, 34.67], [0.43, 4.49, 33.73], [4.83, 1.78, 33.68]], "relaxed_positions_A": [[0.0, 2.76, 7.57], [3.84, 1.44, 7.7], [1.67, 4.07, 7.7], [5.49, 5.49, 9.04], [2.75, 2.75, 9.17], [1.49, 1.5, 10.56], [4.0, 3.99, 10.56], [2.75, 5.49, 11.73], [0.0, 2.74, 11.75], [1.24, 4.26, 12.94], [4.26, 1.24, 12.94], [2.75, 2.75, 14.35], [0.0, 0.0, 14.35], [4.26, 4.26, 15.77], [1.24, 1.24, 15.77], [0.0, 2.75, 16.96], [2.75, 0.0, 16.96], [3.98, 1.51, 18.16], [1.51, 3.98, 18.16], [0.0, 0.0, 19.57], [2.75, 2.75, 19.57], [1.51, 1.51, 20.99], [3.98, 3.98, 20.99], [2.75, 0.0, 22.18], [0.0, 2.75, 22.18], [1.24, 4.26, 23.38], [4.26, 1.24, 23.38], [2.75, 2.75, 24.79], [0.0, 0.0, 24.79], [4.26, 4.26, 26.21], [1.24, 1.24, 26.21], [5.5, 2.75, 27.39], [2.73, 5.48, 27.41], [3.99, 1.51, 28.57], [1.46, 4.0, 28.62], [-0.02, 0.07, 30.11], [2.75, 2.76, 29.98], [1.73, 1.38, 31.44], [3.9, 4.02, 31.41], [5.44, 2.54, 31.84], [4.79, 1.76, 56.35], [0.43, 4.5, 56.36], [4.36, 3.56, 55.42], [0.85, 0.82, 55.42], [4.83, 0.08, 53.98], [0.38, 2.83, 53.97], [1.57, 3.28, 52.8], [3.64, 0.53, 52.8], [2.23, 4.92, 53.05], [2.97, 2.17, 53.05], [0.97, 3.13, 51.17], [4.24, 0.38, 51.18], [1.07, 0.85, 50.16], [4.16, 3.59, 50.17], [5.42, 4.82, 48.91], [5.28, 2.07, 48.91], [2.54, 2.07, 48.88], [2.68, 4.82, 48.87], [1.41, 3.59, 47.62], [3.82, 0.85, 47.62], [1.66, 0.35, 46.52], [3.55, 3.07, 46.51], [4.34, 3.36, 45.0], [0.87, 0.62, 45.0], [4.89, 5.07, 45.0], [0.32, 2.33, 45.0], [3.55, 3.07, 43.49], [1.66, 0.35, 43.48], [3.82, 0.85, 42.38], [1.41, 3.59, 42.39], [2.68, 4.82, 41.13], [2.54, 2.07, 41.13], [5.28, 2.07, 41.09], [5.43, 4.82, 41.09], [4.16, 3.59, 39.84], [1.07, 0.85, 39.84], [4.22, 0.42, 38.85], [1.0, 3.17, 38.86], [1.56, 3.3, 37.22], [3.65, 0.56, 37.22], [2.25, 4.92, 36.94], [2.95, 2.18, 36.95], [0.34, 2.83, 36.09], [4.85, 0.09, 36.06], [0.92, 0.84, 34.62], [4.32, 3.62, 34.61], [0.49, 4.49, 33.75], [4.79, 1.75, 33.72]], "largest_force_eV_per_A": 0.026}, "notes_on_the_results": {"warnings": ["Cu₂HgGeS₄'s bare levels, and so the dipole, are those of its partly filled plane, and may be far from a real surface's. So may the line-up, where the crystals hardly bond.", "Bi₂GeO₅'s bare levels, and so the dipole, are those of its partly filled plane, and may be far from a real surface's. So may the line-up, where the crystals hardly bond.", "In r²SCAN's narrower gaps the two crystals' bands overlap, so charge that passes between them may make the offsets too small.", "The comparison with measurements had no search of the whole zone, and took every spin–orbit shift from r²SCAN, so it doesn't test how the edges of Cu₂HgGeS₄ and Bi₂GeO₅ are found here."]}, "run_times": ["structure search with the learned potential PET-MAD and D3 (88 atoms): 182 s on 16 vCPUs (AMD EPYC).", "r²SCAN+rVV10 potentials and edges of a bulk crystal in our DFT code, 2 runs (8 to 16 atoms): 6 to 19 s each on 16 vCPUs (AMD EPYC).", "HSE06 band edges of a bulk crystal in our DFT code, 2 runs (8 to 16 atoms): 14 to 34 s each on 16 vCPUs (AMD EPYC, Intel Xeon).", "r²SCAN+rVV10 relaxation of a slab in our DFT code, 3 runs (40 to 88 atoms): 67 to 614 s each on 16 vCPUs (AMD EPYC, Intel Xeon).", "r²SCAN+rVV10 single point of a slab in our DFT code, 3 runs (40 to 88 atoms): 31 to 123 s each on 16 vCPUs (AMD EPYC, Intel Xeon).", "HSE06 band edges of Cu₂HgGeS₄, at listed points and over the zone, in our DFT code (8 atoms): 17 s on 16 vCPUs (AMD EPYC).", "HSE06 band edges of Cu₂HgGeS₄ over the zone, without and with spin–orbit coupling, each started from r²SCAN, in our DFT code (8 atoms): 95 s on 16 vCPUs (Intel Xeon).", "HSE06 band edges of Bi₂GeO₅, at listed points and over the zone, in our DFT code (16 atoms): 24 s on 16 vCPUs (Intel Xeon).", "HSE06 band edges of Bi₂GeO₅ over the zone, without and with spin–orbit coupling, each started from r²SCAN, in our DFT code (16 atoms): 368 s on 16 vCPUs (Intel Xeon)."]}